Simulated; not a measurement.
{"title": "Diffusion of Sb through θ-TaN, as an interstitial", "series": ["Guests in θ-TaN, between the sites", "Sb in conducting nitrides, between the sites"], "method": "Plane-wave PAW DFT in our DFT code, in a neutral periodic cell of the ideal crystal, of fixed size, at 0 K, with no zero-point energy or spin–orbit coupling. The learned potentials PET-MAD-S 1.6 and PET-OMat-S 1.0 proposed starting structures, and give none of the values. r²SCAN relaxed them with quicker settings: a 2×2×2 k-mesh, a smearing of 0.2 eV, coarser grids, larger cores for a host's late metals, and plane waves that fade out around 390 eV. r²SCAN's energies are single points at those structures, on a 6×6×6 mesh (interpolated from a coarser one) with that cutoff at 510 eV and a search for lower electronic and magnetic states, and are extrapolated from a smearing of 0.1 eV to none. PBEsol, RPBE and optB86b-vdW gave single points on the coarse mesh, with spin only where r²SCAN has moments and with those structures stretched to each one's own lattice, and take r²SCAN's correction for the mesh. Tantalum has 13 valence electrons.", "search": "As the barrier was high, each potential led a search of its own. In the one that is kept, the potential found 22 forms and tried 207 paths between them. Over both, r²SCAN made 114 relaxations, screened the saddles that could matter by single points, and made 98 climbing-image elastic bands, from bent starts. No saddle's vibrations were calculated. Forms in which a whole row of Ta has shifted were set aside, with their lower paths, as only a periodic cell has them. The search lets the guest push out a host atom that stays near, but adds no other defect to the ideal crystal. This is diffusion through the perfect lattice, while in a real film grain boundaries are often much faster.", "definitions": "The migration barrier is the highest saddle of the lowest path found on which the guest can travel without end, over the defect's lowest form. The highest saddle over the guest's own element is the solution energy plus the barrier. The guest comes from rhombohedral Sb. A relaxation volume is by how much the defect would swell the crystal at a fixed shape (which the bulk modulus also assumes), and directions are on the conventional cell's three axes.", "known_errors": "Interstitials' barriers in compounds haven't been checked against measurements. In tests, a final mesh 1.6 times as dense moved 9 barriers by 0.01 eV on average (0.4% of their size, and 0.03 eV at most), and 21 vacancies' formation energies by 0.03 eV on average (1.4% of their size, and 0.13 eV at most). Cells of twice the size moved 14 barriers by 0.09 eV on average (3.0% of their size, and 0.39 eV at most), and 12 vacancies' formation energies by 0.07 eV on average (2.3% of their size, and 0.29 eV at most). VASP in our DFT code's place moved 7 barriers by 0.01 eV on average (0.3% of their size, and 0.02 eV at most), and 4 vacancies' formation energies by 0.01 eV on average (0.3% of their size, and 0.02 eV at most). The search can miss a lower path or form. Of 53 routes that a test searched again, twice as hard and with other potentials, 4 ended with a saddle or a resting form over 0.1 eV lower, and 2 with one that much higher, by up to 23% of the barrier. ", "host": {"name": "θ-TaN", "structure": "WC type", "space_group": "P-6m2 (187)", "r²SCAN lattice constants, Å": [2.936, 2.936, 2.885], "r²SCAN bulk modulus, GPa": 357, "supercell": "128 sites, at least 11.54 Å from their images", "formation energy, eV per atom": {"r²SCAN": -1.33, "PBEsol": -1.33, "RPBE": -0.94, "optB86b-vdW": -1.33}, "r²SCAN mean Bader charges, e": {"Ta": 1.66, "N": -1.66}, "r²SCAN chemical potentials, in eV from the pure elements'": {"Ta-rich": {"Ta": 0.0, "N": -2.65}, "N-rich": {"Ta": -2.65, "N": 0.0}}}, "values": {"migration barrier, eV": {"r²SCAN": 5.08, "PBEsol": 4.68, "RPBE": 4.55, "optB86b-vdW": 4.72}, "solution energy, eV": {"r²SCAN": 14.8, "PBEsol": 14.37, "RPBE": 13.8, "optB86b-vdW": 14.26}, "highest saddle over the guest's own element, eV": {"r²SCAN": 19.88, "PBEsol": 19.05, "RPBE": 18.36, "optB86b-vdW": 18.98}, "directions": "That barrier is for travel within the (0 0 1) plane or any equivalent.", "migration barrier in all three dimensions (an upper bound), eV": {"r²SCAN": 6.12, "PBEsol": 6.11, "RPBE": 5.99, "optB86b-vdW": 6.06}, "with the guest never resting on a host atom's site": {"lowest such form over the lowest of all, eV": {"r²SCAN": 3.16, "PBEsol": 2.87, "RPBE": 2.78, "optB86b-vdW": 2.95}, "migration barrier from that form, eV": {"r²SCAN": 2.35, "PBEsol": 2.39, "RPBE": 2.35, "optB86b-vdW": 2.31}}, "agreement": "r²SCAN, PBEsol, RPBE and optB86b-vdW put the migration barrier from 4.55 to 5.08 eV, a spread of 10% of r²SCAN's value."}, "rates": {"about": "Each is log₁₀ of a rate in s⁻¹, as ν exp(−E/kT) with that functional's energy. ν is 6.3 THz, the frequency in a sine-shaped well of the limiting hop's r²SCAN height, length and mass. That leaves out the entropy and the number of equivalent hops, which can add two or more decades, and an error of 0.1 eV is 0.75 decades at 400 °C.", "one interstitial's passages over the highest saddle": {"100 °C": {"r²SCAN": -55.8, "PBEsol": -50.4, "RPBE": -48.7, "optB86b-vdW": -50.9}, "400 °C": {"r²SCAN": -25.2, "PBEsol": -22.2, "RPBE": -21.3, "optB86b-vdW": -22.5}, "800 °C": {"r²SCAN": -11.0, "PBEsol": -9.2, "RPBE": -8.6, "optB86b-vdW": -9.3}}}, "the lowest form, in r²SCAN": {"form": "The guest is on a site of N, 0.02 Å from its centre. An atom of N (2.1 Å from the guest) lies off the sites, 1.89 Å from an atom of Ta.", "guest's nearest atoms' distances, Å": {"N": [2.12], "Ta": [2.44, 2.45, 2.45, 2.46, 2.5, 2.5]}, "guest's Bader charge, e": -0.35, "guest's Bader volume, Å³": 15.9, "guest's moment, μB": 0.06, "relaxation volume, Å³": 31.0, "atoms around the guest (x y z from it, Å)": "N 1.37 -0.79 -1.42; Ta -1.62 0.93 -1.58; Ta 0.01 -1.88 1.58; Ta 1.64 0.93 1.58; Ta -1.64 0.94 1.57; Ta 1.66 1.09 -1.53; Ta -0.11 -1.98 -1.53; N 0.00 0.00 2.97; N -1.51 2.57 0.00; N -2.99 0.02 0.00; N 1.52 2.62 0.03; N -1.51 -2.63 0.03; N -0.14 0.08 -3.06; N 1.47 -2.69 0.12; N 3.07 0.08 0.12"}, "the highest saddle, in r²SCAN": {"on a hop in which": "an atom of N moves 1.64 Å, the guest moves 1.41 Å and an atom of Ta moves 1.36 Å", "guest's nearest atoms' distances, Å": {"N": [2.04, 2.25], "Ta": [2.37, 2.39, 2.58]}, "guest's Bader charge, e": 0.21, "guest's Bader volume, Å³": 15.5, "guest's moment, μB": 0.0, "relaxation volume, Å³": 32.6, "atoms around the guest (x y z from it, Å)": "N -0.32 2.02 0.04; N 1.25 -1.77 0.60; Ta -0.38 -0.99 2.12; Ta -0.73 -1.10 -2.00; Ta 1.35 1.92 -1.08; N -1.95 -1.77 0.61; Ta -1.96 1.71 -1.08; N -0.31 0.97 -2.63; Ta 1.14 1.79 1.87; N 2.67 0.94 0.45; Ta 2.61 -0.81 -1.00; Ta -1.81 1.78 1.85; N 1.24 -1.66 -2.53; Ta 2.61 -0.81 1.92; N -3.29 0.89 0.43; N -0.34 0.92 3.33"}, "path": {"about": "Energies here are r²SCAN's with the quicker settings, over form A, which is the lowest with the final ones. These hops can be repeated without end, and each round advances the guest by 2.54 Å along [1 -1 0] on average.", "forms": {"A": {"energy, eV": 0.0, "form": "The guest is on a site of N, 0.02 Å from its centre. An atom of N (2.1 Å from the guest) lies off the sites, 1.89 Å from an atom of Ta."}, "B": {"energy, eV": 0.98, "form": "The guest is on a site of N, 0.06 Å from its centre. Empty or shared site: N (2.8 Å from the guest). An atom of N (2.9 Å from the guest) lies off the sites, 1.35 Å from an atom of N. An atom of N (2.9 Å from the guest) lies off the sites, 1.35 Å from an atom of N."}, "C": {"energy, eV": 3.15, "form": "The guest lies off the sites, 0.92 Å from the nearest. Empty or shared sites: Ta (0.9 Å from the guest), Ta (3.7 Å from the guest). An atom of Ta (2.4 Å from the guest) lies off the sites, 2.0 Å from an atom of N. An atom of Ta (4.7 Å from the guest) lies off the sites, 1.93 Å from an atom of N."}}, "hops": [{"from": "A", "to": "B", "in which": "an atom of N moves 1.71 Å", "top, eV": 2.46}, {"from": "B", "to": "A", "in which": "an atom of N moves 1.71 Å", "top, eV": 2.46}, {"from": "A", "to": "C", "in which": "an atom of N moves 1.64 Å, the guest moves 1.41 Å and an atom of Ta moves 1.36 Å", "top, eV": 5.05}, {"from": "C", "to": "C", "in which": "the guest moves 0.74 Å", "top, eV": 4.65}, {"from": "C", "to": "A", "in which": "an atom of N moves 1.64 Å, the guest moves 1.41 Å and an atom of Ta moves 1.36 Å", "top, eV": 5.05}]}, "run_times": ["r²SCAN relaxation of the perfect supercell, in our DFT code (128 atoms): 56 s on 16 vCPUs (AMD EPYC).", "r²SCAN single points at the full cutoff, on the fine mesh with a search for lower electronic states, and on the coarse mesh, in our DFT code (128 atoms): 532 s on 16 vCPUs (AMD EPYC).", "single points in PBEsol, RPBE, optB86b-vdW, in our DFT code (128 atoms): 117 s on 8 vCPUs (AMD EPYC).", "relaxations of a reference crystal or molecule in each functional, in our DFT code, 8 runs (1 to 6 atoms): 5 to 54 s each on 8 vCPUs (AMD EPYC).", "a search for forms and paths with the learned potential PET-OMat-S 1.0, which only proposes structures, 2 runs (129 atoms): 8,186 to 9,453 s each on 8 vCPUs (AMD EPYC, Intel Xeon).", "a stretch of the search for the lowest path, which is many r²SCAN relaxations and elastic bands, in our DFT code, 2 runs (129 atoms): 1,605 to 2,560 s each on one H100.", "a search for forms and paths with the learned potential PET-MAD-S 1.6, which only proposes structures (129 atoms): 13,584 s on 8 vCPUs (AMD EPYC).", "r²SCAN single points at the full cutoff, on the fine mesh with a search for lower electronic states, and on the coarse mesh, in our DFT code, 7 runs (129 atoms): 36 to 57 s each on one H100.", "single points in PBEsol, RPBE, optB86b-vdW, in our DFT code (129 atoms): 66 s on one H100."]}